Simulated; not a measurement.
{"title": "Diffusion of He through Ti, as an interstitial", "series": ["He in elemental metals, between the sites", "Light impurities in Ti, between the sites"], "method": "Plane-wave PAW DFT in VASP 6.6.1, in a neutral periodic cell of the ideal crystal, of fixed size, with no spin–orbit coupling. The supercells have no spin, though PBEsol tested the guest's main structures for a moment. The learned potentials PET-MAD-S 1.6 and PET-OMAD-S 1.0 proposed structures and shaped the optimiser's steps, and give none of the values. r²SCAN relaxed them with quicker settings: a coarse 2×2×2 k-mesh, a smearing of 0.2 eV, a cutoff of 400 eV, and softer PAW datasets, some with fewer semicore shells. Those also gave the guest's force constants, by central differences with the host held still. Its final energies are single points at 500 eV, with the recommended or harder datasets, on a 5×5×4 mesh in the coarse mesh's density (Harris's energy), extrapolated from a smearing of 0.1 eV to none. For those each structure was given any symmetry that it had within 0.1 Å, and stretched to those datasets' lattice, which was relaxed at 800 eV. r²SCAN+rVV10, PBEsol and RPBE gave single points at those structures on the coarse mesh, stretched to each one's own lattice (for r²SCAN+rVV10 only to first order, by the pressure), and take r²SCAN's correction for the mesh and its force constants. Each relaxed its own gases and elements.", "search": "Between them the potentials found 9 forms and tried 67 paths. r²SCAN's runs on those that could matter numbered 13 for single points, 4 for relaxations and 7 for searches for saddles. Each new saddle that converged was followed down to its ends. Twenty random cases were searched again, harder and from another seed but with the same potentials. They gave no path that was over 0.02 eV (1%) lower. The guest may push out a host atom that stays near, but the crystal has no other defect. In a real film, grain boundaries are often much faster than the lattice.", "definitions": "A migration barrier is the highest saddle of the lowest path found on which the guest can travel without end in those directions, over its lowest form. Directions are on the conventional cell's three axes. The diffusivity is a lone interstitial's, from harmonic transition-state theory for each hop found, summed over the crystal's network of them. It counts only the guest's own vibrations, and leaves out the host's, tunnelling, recrossing, expansion, melting and changes of phase. The theory fails where a barrier is under a few kT, and an error of 0.1 eV is 0.75 decades at 400 °C. The activation energy and D₀ are those of the tangent to ln D against 1/kT. The permeability is the interstitials' steady flux times a film's thickness, with 1 bar of each named gas on one side and no guest on the other. It assumes a dilute solution, surfaces in equilibrium with the gases, and that no compound of the guest forms, so under a reactive gas it's only a coefficient, to be scaled down to the guest's real activity. A relaxation volume is the defect's swelling of the crystal at a fixed shape: the rise in the cell's pressure times its volume, over the bulk modulus for an even scaling of the perfect crystal. A free crystal's can differ much where the crystal is anisotropic or its atoms shift under pressure, and a small one even in sign. The strain energy is roughly what the even swelling would release, and hasn't been taken off.", "known_errors": "We found no sound measurement for this sort of guest and host, so these values are unchecked. In tests, a still finer mesh moved barriers by up to 0.04 eV (3%) in eight cases, harder datasets at 600 eV by up to 0.01 eV (1%) in six, and a self-consistent density by as much in five. The fine mesh's own correction can be 0.2 eV (about 10%), so the path that the coarse one chose may not be quite the lowest. The cell's size wasn't tested. Relaxation volumes come from the coarse mesh, and were up to 12% off for five interstitials, and probably about 20% for copper's vacancy, though one doubtful test gave 50%. A hop that seemed to lie well under the highest had only one single point, which can miss its top.", "host": {"name": "Ti", "structure": "hexagonal close-packed", "space_group": "P6_3/mmc (194)", "r²SCAN lattice constants, Å": [2.939, 2.939, 4.644], "r²SCAN bulk modulus, under a uniform stretch with no relaxation, GPa": 117, "supercell": "96 sites, about 12 Å or more from their images"}, "traps": "In r²SCAN, a vacancy binds this guest by 1.28 eV. Such traps lower the effective diffusivity, but not the steady permeation by interstitials.", "values": {"migration barrier within the (0 0 1) plane, eV": {"static": {"r²SCAN": 0.35, "r²SCAN+rVV10": 0.36, "PBEsol": 0.34, "RPBE": 0.3}, "with zero-point energies": {"r²SCAN": 0.29, "r²SCAN+rVV10": 0.3, "PBEsol": 0.28, "RPBE": 0.24}}, "migration barrier in all three dimensions, eV": {"static": {"r²SCAN": 0.37, "r²SCAN+rVV10": 0.38, "PBEsol": 0.37, "RPBE": 0.32}, "with zero-point energies": {"r²SCAN": 0.31, "r²SCAN+rVV10": 0.32, "PBEsol": 0.31, "RPBE": 0.26}}, "agreement": "r²SCAN, r²SCAN+rVV10, PBEsol and RPBE put the lowest static barrier from 0.30 to 0.36 eV, a spread of 17% of r²SCAN's value.", "diffusivity in the fastest direction": {"direction, in r²SCAN at 400 °C": "along [0 0 1]", "log₁₀ D, with D in m²/s": {"100 °C": {"r²SCAN": -9.7, "r²SCAN+rVV10": -9.9, "PBEsol": -9.7, "RPBE": -9.1}, "400 °C": {"r²SCAN": -7.7, "r²SCAN+rVV10": -7.8, "PBEsol": -7.7, "RPBE": -7.4}, "800 °C": {"r²SCAN": -6.8, "r²SCAN+rVV10": -6.8, "PBEsol": -6.8, "RPBE": -6.6}}, "activation energy at 400 °C, eV": {"r²SCAN": 0.33, "r²SCAN+rVV10": 0.34, "PBEsol": 0.33, "RPBE": 0.28}, "log₁₀ D₀ at 400 °C, with D₀ in m²/s": {"r²SCAN": -5.2, "r²SCAN+rVV10": -5.2, "PBEsol": -5.2, "RPBE": -5.3}}, "diffusivity in the slowest direction": {"direction, in r²SCAN at 400 °C": "within the (0 0 1) plane", "log₁₀ D, with D in m²/s": {"100 °C": {"r²SCAN": -10.0, "r²SCAN+rVV10": -10.2, "PBEsol": -10.0, "RPBE": -9.5}, "400 °C": {"r²SCAN": -8.1, "r²SCAN+rVV10": -8.2, "PBEsol": -8.1, "RPBE": -7.8}, "800 °C": {"r²SCAN": -7.3, "r²SCAN+rVV10": -7.3, "PBEsol": -7.3, "RPBE": -7.1}}, "activation energy at 400 °C, eV": {"r²SCAN": 0.31, "r²SCAN+rVV10": 0.32, "PBEsol": 0.3, "RPBE": 0.26}, "log₁₀ D₀ at 400 °C, with D₀ in m²/s": {"r²SCAN": -5.8, "r²SCAN+rVV10": -5.8, "PBEsol": -5.9, "RPBE": -5.9}}, "log₁₀ of the permeability in the fastest direction, in atoms m⁻¹ s⁻¹": {"under He": {"100 °C": {"r²SCAN": -26.5, "r²SCAN+rVV10": -26.5, "PBEsol": -24.6, "RPBE": -27.7}, "400 °C": {"r²SCAN": -7.0, "r²SCAN+rVV10": -7.0, "PBEsol": -5.9, "RPBE": -7.6}, "800 °C": {"r²SCAN": 2.2, "r²SCAN+rVV10": 2.1, "PBEsol": 2.8, "RPBE": 1.7}}}}, "the lowest form, in r²SCAN": {"form": "The guest lies 1.69 Å from the nearest site, which is one of Ti.", "guest's nearest atoms' distances, Å": {"Ti": [1.85, 1.85, 1.85]}, "guest's Bader charge, e": -0.23, "guest's Bader volume, Å³": 4.4, "quanta of the guest's vibrations, meV": [46, 86, 86], "relaxation volume, Å³": 7.7, "strain energy of the fixed cell, eV": 0.01, "atoms around the guest (x y z from it, Å)": "Ti 0.00 -1.85 0.00; Ti 1.60 0.92 0.00; Ti -1.60 0.92 0.00; Ti 1.50 -0.87 -2.38; Ti -1.50 -0.87 -2.38; Ti 0.00 1.73 -2.38; Ti 1.50 -0.87 2.38; Ti -1.50 -0.87 2.38; Ti 0.00 1.73 2.38; Ti 2.93 -1.69 0.00; Ti -2.93 -1.69 0.00; Ti 0.00 3.39 0.00"}, "the highest saddle for travel within the (0 0 1) plane, in r²SCAN": {"on a hop in which": "the guest moves 1.82 Å", "form": "The guest lies 1.7 Å from the nearest site, which is one of Ti.", "guest's nearest atoms' distances, Å": {"Ti": [1.9, 1.94, 1.94]}, "guest's Bader charge, e": -0.21, "guest's Bader volume, Å³": 4.7, "quanta of the guest's vibrations across the path, meV": [49, 51], "relaxation volume, Å³": 8.8, "strain energy of the fixed cell, eV": 0.02, "atoms around the guest (x y z from it, Å)": "Ti -1.07 -0.62 -1.44; Ti 0.61 -1.48 1.09; Ti -0.97 1.27 1.09; Ti 2.14 -0.52 -1.41; Ti 0.62 2.11 -1.41; Ti 2.15 1.24 1.03; Ti -2.46 -1.42 1.03; Ti -2.36 2.04 -1.33; Ti 0.58 -3.06 -1.33; Ti -0.95 -0.55 3.29"}, "the highest saddle for travel in all three dimensions, in r²SCAN": {"on a hop in which": "the guest moves 2.32 Å", "form": "The guest lies 1.73 Å from the nearest site, which is one of Ti.", "guest's nearest atoms' distances, Å": {"Ti": [1.91, 1.91, 2.24, 2.24]}, "guest's Bader charge, e": -0.2, "guest's Bader volume, Å³": 4.8, "quanta of the guest's vibrations across the path, meV": [48, 49], "relaxation volume, Å³": 8.7, "strain energy of the fixed cell, eV": 0.02, "atoms around the guest (x y z from it, Å)": "Ti -1.37 -0.47 -1.25; Ti 0.27 -1.42 1.25; Ti 1.82 -0.41 -1.24; Ti -1.27 1.37 1.24; Ti 0.28 2.28 -1.23; Ti 1.84 1.38 1.23; Ti 0.27 -3.00 -1.18; Ti -2.73 -1.27 1.18"}, "path": {"about": "These hops can be repeated without end, with any steps between forms that differ by under 0.35 Å, which are taken to have no barrier and aren't listed. Energies here are r²SCAN's with the quicker settings, which can be 0.1 eV or more off, over form A, which is the lowest. A form with no energy wasn't fully relaxed in DFT, and its shape may be a learned potential's.", "forms": {"A": {"energy, eV": 0.0, "form": "The guest lies 1.69 Å from the nearest site, which is one of Ti.", "guest's nearest atoms' distances, Å": {"Ti": [1.85, 1.85, 1.85]}}, "B": {"energy, eV": 0.15, "form": "The guest lies 1.65 Å from the nearest site, which is one of Ti.", "guest's nearest atoms' distances, Å": {"Ti": [1.88, 2.0, 2.0, 2.0]}}}, "hops": [{"from": "A", "to": "B", "in which": "the guest moves 1.82 Å", "top, eV": 0.3}, {"from": "B", "to": "A", "in which": "the guest moves 1.82 Å", "top, eV": 0.3}]}, "run_times": ["a perfect crystal, relaxed in r²SCAN in VASP, 3 runs (2 atoms): 49 to 251 s each on 32 vCPUs (AMD EPYC, Intel Xeon).", "a perfect crystal, relaxed in PBEsol in VASP, 2 runs (2 atoms): 106 to 151 s each on 32 vCPUs (AMD EPYC).", "a perfect crystal, relaxed in RPBE in VASP, 2 runs (2 atoms): 98 to 138 s each on 32 vCPUs (AMD EPYC, Intel Xeon).", "a perfect crystal, relaxed in r²SCAN+rVV10 in VASP, 2 runs (2 atoms): 206 to 262 s each on 32 vCPUs (AMD EPYC).", "a reference gas, relaxed in r²SCAN in VASP, with its vibrations (1 atoms): 48 s on 16 vCPUs (AMD EPYC).", "a reference gas, relaxed in PBEsol in VASP, with its vibrations (1 atoms): 33 s on 16 vCPUs (AMD EPYC).", "a reference gas, relaxed in RPBE in VASP, with its vibrations (1 atoms): 43 s on 16 vCPUs (AMD EPYC).", "a reference gas, relaxed in r²SCAN+rVV10 in VASP, with its vibrations (1 atoms): 65 s on 16 vCPUs (AMD EPYC).", "single points in r²SCAN and r²SCAN+rVV10 in VASP, with Bader charges by critic2, and r²SCAN's levels on the fine mesh, 6 runs (96 to 97 atoms): 3,636 to 11,261 s each on 32 vCPUs (AMD EPYC, Intel Xeon).", "a PBEsol single point in VASP, on the coarse mesh, 6 runs (96 to 97 atoms): 900 to 1,081 s each on 16 vCPUs (AMD EPYC, Intel Xeon).", "a RPBE single point in VASP, on the coarse mesh, 6 runs (96 to 97 atoms): 967 to 1,542 s each on 16 vCPUs (AMD EPYC).", "a search for forms and paths with the learned potential PET-MAD-S 1.6, which only proposes structures (97 atoms): 419 s on 8 vCPUs (AMD EPYC).", "a search for forms and paths with the learned potential PET-OMAD-S 1.0, which only proposes structures (97 atoms): 329 s on 8 vCPUs (AMD EPYC).", "the choice of the next runs, with any further paths from the learned potential PET-MAD-S 1.6, 7 runs: 2 to 4 s each on 4 vCPUs (AMD EPYC, Intel Xeon).", "a r²SCAN single point in VASP, to screen a proposed structure, 13 runs (97 atoms): 782 to 1,612 s each on 16 vCPUs (AMD EPYC, Intel Xeon).", "a r²SCAN relaxation in VASP, with the guest's force constants, 4 runs (97 atoms): 2,526 to 6,707 s each on 32 vCPUs (AMD EPYC, Intel Xeon).", "a r²SCAN search for a saddle in VASP, with the guest's force constants and a descent to its ends, 6 runs (97 atoms): 1,726 to 14,118 s each on 32 vCPUs (AMD EPYC, Intel Xeon).", "a r²SCAN search for a saddle in VASP, from an elastic band, with the guest's force constants and a descent to its ends (97 atoms): 10,184 s on 32 vCPUs (AMD EPYC).", "PBEsol single points in VASP, with and without spin, 2 runs (97 atoms): 2,079 to 2,197 s each on 16 vCPUs (AMD EPYC)."]}